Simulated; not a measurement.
{"formula": "FrSb2Se4", "space_group": "P-1", "property": "relaxed structure and formation energy", "method": {"name": "r²SCAN+rVV10", "program": "dft", "known_error": "On compounds with a large volume per atom in our tests, it missed measured formation enthalpies by 0.06 eV per atom and volumes by 1.7% on average."}, "notes": ["A learned potential took the relaxation's first steps, and DFT finished it. No distortion of lower symmetry was looked for, except any that an order of spins or orbitals brings, so the crystal may be unstable against one.", "The values with spin–orbit coupling rest on a further run, with no atom moved. All the others leave it out.", "The hull is built from a list of measured and predicted phases of these elements, in the same method. Most of those were relaxed by a learned potential and then loosely by DFT, which in a few left the potential's cell as it was.", "A label such as Sb1 counts that element's sites, in the structure's order.", "Our list of phases has no other structure of this formula, so none was compared.", "Nearly all the compounds of Fr from which the hull is built are copies of like elements' compounds, so a missing competing phase is likelier than usual.", "Francium has no stable isotope, so this crystal is radioactive.", "The gap in r²SCAN+rVV10 is typically 20 to 30% too narrow, by our tests."], "structure": {"cell": {"a": 6.622, "b": 7.078, "c": 9.955, "alpha": 80.25, "beta": 87, "gamma": 74.89}, "sites": [["Fr", "2i", 0.1694, 0.1734, 0.0612], ["Sb", "2i", 0.1591, 0.1875, 0.5366], ["Sb", "2i", 0.4271, 0.5998, 0.6665], ["Se", "2i", 0.086, 0.4823, 0.7074], ["Se", "2i", 0.2125, 0.8463, 0.3976], ["Se", "2i", 0.3267, 0.9331, 0.758], ["Se", "2i", 0.4014, 0.5863, 0.0853]], "relaxed_in": "r²SCAN+rVV10", "before_relaxation": {"source": "a guess, made by putting other elements into another crystal's structure, with its cell estimated from like compounds, by learned potentials and a fit to DFT's volumes", "space_group": "P-1", "cell": {"a": 6.883, "b": 7.127, "c": 10.142, "alpha": 80.36, "beta": 87.71, "gamma": 75.59}, "sites": [["Fr", "2i", 0.1807, 0.1689, 0.0694], ["Sb", "2i", 0.1534, 0.1832, 0.5476], ["Sb", "2i", 0.4148, 0.5953, 0.6743], ["Se", "2i", 0.0853, 0.4762, 0.7175], ["Se", "2i", 0.2108, 0.8432, 0.402], ["Se", "2i", 0.314, 0.9297, 0.7656], ["Se", "2i", 0.4036, 0.5844, 0.0838]]}}, "values": {"formation_energy_eV_per_atom": -0.594, "energy_above_hull_meV_per_atom": 0, "band_gap_eV": 1.21, "gap_is_direct": false, "least_direct_gap_eV": 1.57, "density_g_per_cm3": 5.85, "volume_Å3_per_atom": 31.71, "magnetic_order": "none", "formation_energy_with_spin_orbit_eV_per_atom": -0.59, "band_gap_with_spin_orbit_eV": 1.19, "least_direct_gap_with_spin_orbit_eV": 1.53, "dimensions_of_bonding": 3, "is_polar": false, "nearest_neighbours_Å": {"Se–Se": 2.39, "Sb–Se": 2.57, "Fr–Se": 3.67}, "neighbours": {"Fr": "10 Se at 3.67 to 4.01 Å", "Sb1": "5 Se at 2.57 to 3.24 Å", "Sb2": "4 Se (2 at 2.59, 1 at 2.75 and 1 at 3.12 Å) [SbSe₄, with angles of 85 to 175°; 1 more Se at 3.56 Å]", "Se1": "3 Sb (1 at 2.59, 1 at 2.84 and 1 at 3.24 Å, the nearest two 101° apart) and 2 Fr at 3.67 and 3.80 Å", "Se2": "3 Sb (1 at 2.57, 1 at 2.92 and 1 at 3.12 Å) and 1 Fr at 3.71 Å", "Se3": "2 Sb at 2.59 and 2.68 Å (102° apart) and 3 Fr (1 at 3.68, 1 at 3.71 and 1 at 3.85 Å)", "Se4": "1 Se at 2.39 Å, 1 Sb at 2.75 Å (Se–Se–Sb 108°) and 4 Fr at 3.68 to 4.01 Å"}, "shortest_distances_of_other_pairs_Å": {"Sb–Sb": 3.8}, "lowest_mixture_of_other_formulas": [{"formula": "Fr3Sb5Se9", "space_group": "C2/m", "share_of_atoms": 0.809, "formation_energy_eV_per_atom": -0.67, "structure_is_by_analogy": true}, {"formula": "SbSe2", "space_group": "C2/m", "share_of_atoms": 0.143, "formation_energy_eV_per_atom": -0.242, "structure_is_by_analogy": true}, {"formula": "Se", "share_of_atoms": 0.048}], "energy_above_that_mixture_meV_per_atom": -17}, "notes_on_the_results": {"notes": ["Through its 5 Se, Sb1 shares edges with 4 Sb, and a corner with 1 Sb (Sb–Se–Sb 101°). Through its 4 Se, Sb2 shares edges with 2 Sb, and a corner with 1 Sb (Sb–Se–Sb 101°). That count leaves out Fr.", "The formation energy is relative to bcc Fr (a calculated form, as the solid has never been made), rhombohedral Sb and trigonal Se.", "The relaxed crystal is itself among the listed phases, one built by analogy with a form of CsSb₂Se₄.", "No moments survive from a start with parallel spins.", "The band gap is indirect, from a point near k = (0, 0, 0.33) to the zone-boundary point k = (0.5, 0.5, 0). The least direct gap lies at a point near k = (−0.43, 0.21, 0.31). Here k is in the reciprocal axes of the conventional cell."]}, "run_times": {"relaxation_and_ground_state": ["The learned potential PET-MAD, first guess at the structure, which DFT may not use (14 atoms): 12 s on 4 vCPUs (Intel Xeon).", "r²SCAN+rVV10 single point, 2 runs (14 atoms): 39 s (100 k-points) and 46 s (24 k-points, spin-polarised) on 16 vCPUs (Intel Xeon).", "r²SCAN+rVV10 single point (14 atoms, 18 k-points): 71 s on 4 vCPUs (Intel Xeon).", "r²SCAN+rVV10 relaxation (14 atoms, 24 k-points, 10 steps): 2.7 min on 16 vCPUs (Intel Xeon).", "r²SCAN+rVV10 single point with band energies, 3 runs (14 atoms, 24 k-points): from 10 s (bands at 15 k-points) to 58 s (bands at 113 k-points) on 16 vCPUs, summing to 1.7 min.", "r²SCAN+rVV10+SOC single point with band energies (14 atoms, 18 k-points, bands at 14 k-points): 3.1 min on 16 vCPUs (Intel Xeon).", "Together these used 2.5 vCPU-hours."]}}